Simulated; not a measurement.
{"formula": "Ba3CaRuO6", "space_group": "R-3c", "property": "a calculation that gave no result", "of": {"calculation": "magnetocrystalline anisotropy", "settings": {"functional": "r2SCAN", "self-consistent": false}}, "method": {"name": "magnetocrystalline anisotropy, for the crystal as relaxed in r²SCAN", "program": "dft"}, "notes": ["The remaining notes are on the crystal's structure and ground state.", "r²SCAN can choose the wrong magnetic order, or give one to a crystal that really has none."], "caution": "The crystal's structure or ground state is in some doubt; see the notes after the results.", "structure": {"cell": {"a": 10.308, "c": 11.613}, "sites": [["Ba", "18e", 0.361, 0, 0.25], ["Ca", "6a", 0, 0, 0.25], ["Ru", "6b", 0, 0, 0], ["O", "36f", 0.0198, 0.1686, 0.3956]], "relaxed_in": "r²SCAN", "starting_structure": "a guess, made by putting other elements into another crystal's structure, and relaxing or resizing it with learned potentials"}, "ground_state": {"method": "r²SCAN", "program": "dft", "energy_above_hull_meV_per_atom": 0, "magnetic_order": "antiferromagnetic"}, "notes_on_the_results": {"notes": ["The anisotropy is not settled, since the spins' response to spin–orbit coupling could not be solved in second variation. Self-consistent runs, which don't need that response, weren't made.", "The remaining notes are on the crystal's structure and ground state.", "Without a U, the gap in r²SCAN of a compound with moments on an open d shell can be several times too narrow.", "The ground state leaves out spin–orbit coupling, which is strong on Ru, and can change or remove the moments, and with them the order and any gap."]}, "run_times": {"this_calculation": ["r²SCAN single point with force-theorem magnetic anisotropy, stopped by an error (22 atoms, 54 k-points, spin-polarised): 38 s on 16 vCPUs (AMD EPYC).", "r²SCAN single point (22 atoms, 54 k-points, spin-polarised): 19 s on 16 vCPUs (AMD EPYC).", "pymatgen, Ewald sums of magnetic dipoles: 1 s on 4 vCPUs (Intel Xeon).", "Together these used 15 vCPU-minutes."]}}